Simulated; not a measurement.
{"property": "wetting of a surface by a metal: the energies of its first pseudomorphic layers", "metal": "Ag", "substrate": "Pd(100)", "series": ["Whole layers on Pd(100), by the metal", "Whole layers of Ag, by the substrate"], "slab": "The slab was cut from the bulk crystal, and its lowest 2 atoms are held. Its cell has 9 atoms.", "method": "Plane-wave PAW DFT, with a dipole correction, a 17×17 k-mesh and 0.15 eV of Gaussian smearing, from which the energies are extrapolated to none. r²SCAN+rVV10 (cutoff 450 eV) chose the structures. PBEsol (420 eV), rev-vdW-DF2 (420 eV) and RPBE (420 eV) relaxed those again wherever they give a value, with no wider search. Each of these has its own lattice constant. In the DFT code each final energy had a search for lower electronic states with collinear spins, which doesn't try every magnetic order. There is no spin–orbit, zero-point or thermal term, and no vibrations were calculated. The free atom is in each method's lowest state, which needn't be the real atom's.", "search": "Each layer has one atom in the face's smallest cell. It was relaxed from each deep hollow of the best stack so far. Each method then relaxed the best again from a shifted start with no symmetry, while the other places may be saddles. The buried layer began as the first, with its atom and the substrate's top one swapped. The face's smallest cell allows nothing with a longer period, such as a slightly denser or looser layer, a dislocation, a ripple, or an alloy or antiferromagnetic order within a layer, any of which could lie lower. The clean face is unreconstructed too, which favours wetting where the real one reconstructs.", "definitions": "A layer's energy is the best stack's with it less the best without it, for each atom, over the unstrained bulk metal. If the first is negative, a whole layer is lower than large islands on this bare surface, so the metal wets it in equilibrium. If it's positive, this pseudomorphic layer alone doesn't wet.", "known_errors": "This method missed our own mark against measurements. In r²SCAN+rVV10 the first layer's sign gave the observed growth in 29 of 35 pairs, and wrongly said 'wets' in 1 and 'does not wet' in 5, while guessing that metals alone are wetted gets 29. Most of the latter misses are cobalt's. Real growth needn't be in equilibrium, and no nitride or carbide was among those pairs. On twelve of their own faces, metals' layers, which should be zero, were within 0.04 eV of it (about 1% of their cohesive energies). The smallest cell can hold a layer that isn't stable. Growing a stack layer by layer can miss a lower one. ", "doubts": ["Some of these results are doubtful; see the notes after them."], "layers'_energies_over_the_bulk_metal_eV": {"layer 1": {"r²SCAN+rVV10": -0.43, "PBEsol": -0.42, "rev-vdW-DF2": -0.42, "RPBE": -0.37}, "layer 2": {"r²SCAN+rVV10": 0.0, "PBEsol": 0.01, "rev-vdW-DF2": 0.0, "RPBE": 0.02}, "layer 3": {"r²SCAN+rVV10": 0.03, "PBEsol": 0.02, "rev-vdW-DF2": 0.02, "RPBE": 0.03}}, "agreement_on_the_sign": {"layer 1": "all 4 methods agree", "layer 2": "too close to tell, as a value is within 0.04 eV of zero", "layer 3": "too close to tell, as a value is within 0.04 eV of zero"}, "first_layer's_change_of_the_surface_energy_J_per_m2": {"r²SCAN+rVV10": -0.91, "PBEsol": -0.91, "rev-vdW-DF2": -0.87, "RPBE": -0.75}, "first_layer's_binding_against_free_atoms_eV": {"r²SCAN+rVV10": 3.6, "PBEsol": 3.51, "rev-vdW-DF2": 3.18, "RPBE": 2.39}, "first_layer_buried_under_the_substrate's_top_layer_over_lying_on_it_eV": {"r²SCAN+rVV10": 0.32, "PBEsol": 0.36, "rev-vdW-DF2": 0.33, "RPBE": 0.3}, "free_atom's_unpaired_electrons": {"r²SCAN+rVV10": 1.0, "PBEsol": 1.0, "rev-vdW-DF2": 1.0, "RPBE": 1.0}, "bulk_metal_cohesive_energy_eV": {"r²SCAN+rVV10": 3.17, "PBEsol": 3.09, "rev-vdW-DF2": 2.77, "RPBE": 2.02}, "in_r²SCAN+rVV10": {"surface_cell_ang": [[2.751, 0.0], [0.0, 2.751]], "bulk_metal": "fcc, with a = 4.077 Å", "principal_strains_of_the_layers_percent": {"against its own fcc (100)": [-4.6, -4.6]}, "clean_slab": {"work_function_eV": 5.13}, "with 1 layer": {"neighbours_beneath_from_the_first_layer_up": ["4 Pd at 2.81 Å, and straight above Pd at a depth of 4.00 Å"], "bader_charges_from_the_first_layer_up_e": [0.06], "Hirshfeld_moments_from_the_first_layer_up_muB": [0.0], "top_layer's_d_band_centre_within_-10_to_8_eV_of_the_Fermi_level_eV": -4.01, "work_function_eV": 4.48, "atoms_ang": ["Pd 0.000 0.000 2.000", "Pd 1.376 1.376 3.945", "Pd 0.000 0.000 5.885", "Pd 1.376 1.376 7.837", "Pd 0.000 0.000 9.790", "Pd 1.376 1.376 11.742", "Pd 0.000 0.000 13.688", "Pd 1.376 1.376 15.635", "Pd 0.000 0.000 17.601", "Ag 1.376 1.376 19.632"]}, "with 2 layers": {"neighbours_beneath_from_the_first_layer_up": ["4 Pd at 2.83 Å, and straight above Pd at a depth of 4.02 Å", "4 Ag at 2.89 Å, and straight above Pd at a depth of 4.19 Å"], "bader_charges_from_the_first_layer_up_e": [0.09, -0.01], "Hirshfeld_moments_from_the_first_layer_up_muB": [0.0, 0.0], "top_layer's_d_band_centre_within_-10_to_8_eV_of_the_Fermi_level_eV": -4.43, "work_function_eV": 4.4, "atoms_ang": ["Pd 0.000 0.000 2.000", "Pd 1.376 1.376 3.945", "Pd -0.001 -0.001 5.886", "Pd 1.374 1.374 7.839", "Pd -0.002 -0.002 9.794", "Pd 1.372 1.372 11.747", "Pd -0.004 -0.004 13.692", "Pd 1.371 1.371 15.643", "Pd -0.004 -0.004 17.606", "Ag 1.371 1.371 19.661", "Ag 2.746 2.746 21.801"]}, "with 3 layers": {"neighbours_beneath_from_the_first_layer_up": ["4 Pd at 2.82 Å, and straight above Pd at a depth of 4.01 Å", "4 Ag at 2.91 Å, and straight above Pd at a depth of 4.21 Å", "4 Ag at 2.89 Å, and straight above Ag at a depth of 4.30 Å"], "bader_charges_from_the_first_layer_up_e": [0.07, 0.03, -0.02], "Hirshfeld_moments_from_the_first_layer_up_muB": [0.0, 0.0, 0.0], "top_layer's_d_band_centre_within_-10_to_8_eV_of_the_Fermi_level_eV": -4.45, "work_function_eV": 4.39, "atoms_ang": ["Pd 0.000 0.000 2.000", "Pd 1.376 1.376 3.945", "Pd 0.002 0.002 5.885", "Pd 1.379 1.379 7.837", "Pd 0.006 0.006 9.791", "Pd 1.383 1.383 11.743", "Pd 0.009 0.009 13.687", "Pd 1.386 1.386 15.636", "Pd 0.011 0.011 17.601", "Ag 1.386 1.386 19.649", "Ag 2.762 2.762 21.808", "Ag 4.137 4.137 23.952"]}, "with the buried layer": {"top_atoms_ang": ["Pd 0.000 0.000 13.686", "Pd 1.376 1.376 15.639", "Ag 0.000 0.000 17.709", "Pd 1.376 1.376 19.742"]}}, "notes_on_the_results": {"doubts": ["The program questioned the state or energy of the stack of 1 in r²SCAN+rVV10 (unconfirmed_state), the stack of 1 in rev-vdW-DF2 (unconfirmed_state), the stack of 1 in RPBE (unconfirmed_state), the buried layer in RPBE (unconfirmed_state) and the clean slab in RPBE (unconfirmed_state).", "The clean slab is magnetic in r²SCAN+rVV10 and RPBE, which may be an artefact, and the energies there include whatever of that magnetism the metal quenches."]}, "run_times": ["r²SCAN+rVV10 relaxation of a bulk metal in the DFT code, 2 runs (1 atoms): 8 to 9 s each on 8 vCPUs (AMD EPYC).", "r²SCAN+rVV10 relaxation of a clean slab (9 atoms): 262 s on 16 vCPUs (AMD EPYC).", "r²SCAN+rVV10 relaxation of whole layers, with the search for lower states, in the DFT code, 4 runs (10 to 12 atoms): 322 to 728 s each on 8 vCPUs (AMD EPYC, Intel Xeon).", "r²SCAN+rVV10 relaxation of whole layers from a shifted start, with no symmetry, in the DFT code, 8 runs (10 to 12 atoms): 105 to 267 s each on 8 vCPUs (AMD EPYC).", "PBEsol relaxation of a bulk metal in the DFT code, 2 runs (1 atoms): 7 to 8 s each on 8 vCPUs (AMD EPYC).", "PBEsol relaxation of a clean slab (9 atoms): 21 s on 16 vCPUs (AMD EPYC).", "PBEsol relaxation of whole layers, with the search for lower states, in the DFT code, 4 runs (10 to 12 atoms): 121 to 218 s each on 8 vCPUs (AMD EPYC).", "PBEsol relaxation of whole layers from a shifted start, with no symmetry, in the DFT code, 4 runs (10 to 12 atoms): 51 to 95 s each on 8 vCPUs (AMD EPYC).", "rev-vdW-DF2 relaxation of a bulk metal in the DFT code, 2 runs (1 atoms): 6 to 9 s each on 8 vCPUs (AMD EPYC).", "rev-vdW-DF2 relaxation of a clean slab (9 atoms): 27 s on 16 vCPUs (AMD EPYC).", "rev-vdW-DF2 relaxation of whole layers, with the search for lower states, in the DFT code, 4 runs (10 to 12 atoms): 180 to 233 s each on 8 vCPUs (AMD EPYC).", "rev-vdW-DF2 relaxation of whole layers from a shifted start, with no symmetry, in the DFT code, 4 runs (10 to 12 atoms): 59 to 87 s each on 8 vCPUs (AMD EPYC).", "RPBE relaxation of a bulk metal in the DFT code, 2 runs (1 atoms): 8 to 12 s each on 8 vCPUs (AMD EPYC).", "RPBE relaxation of a clean slab (9 atoms): 18 s on 16 vCPUs (AMD EPYC).", "RPBE relaxation of whole layers, with the search for lower states, in the DFT code, 4 runs (10 to 12 atoms): 118 to 305 s each on 8 vCPUs (AMD EPYC).", "RPBE relaxation of whole layers from a shifted start, with no symmetry, in the DFT code, 4 runs (10 to 12 atoms): 85 to 146 s each on 8 vCPUs (AMD EPYC, Intel Xeon).", "r²SCAN+rVV10 single point of a clean slab, with the search for lower states, in the DFT code (9 atoms): 216 s on 16 vCPUs (AMD EPYC).", "r²SCAN+rVV10 states of a free atom in the DFT code (1 atoms): 28 s on 8 vCPUs (AMD EPYC).", "PBEsol single point of a clean slab, with the search for lower states, in the DFT code (9 atoms): 96 s on 16 vCPUs (AMD EPYC).", "PBEsol states of a free atom in the DFT code (1 atoms): 9 s on 8 vCPUs (AMD EPYC).", "rev-vdW-DF2 single point of a clean slab, with the search for lower states, in the DFT code (9 atoms): 69 s on 16 vCPUs (AMD EPYC).", "rev-vdW-DF2 states of a free atom in the DFT code (1 atoms): 23 s on 8 vCPUs (AMD EPYC).", "RPBE single point of a clean slab, with the search for lower states, in the DFT code (9 atoms): 121 s on 16 vCPUs (AMD EPYC).", "RPBE states of a free atom in the DFT code (1 atoms): 10 s on 8 vCPUs (AMD EPYC)."]}